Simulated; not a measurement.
{"formula": "Gd3AgSiS7", "space_group": "P6_3", "property": "Bader charges", "method": {"name": "r²SCAN, with Bader's analysis of the density", "program": "our DFT code", "known_error": "In our tests on over 100 crystals, our DFT code's and VASP's mean charges of an element differed by 0.01 e in the median, and by about 0.3 e at most, in perchlorates, where our DFT code's match a calculation with all the electrons."}, "notes": ["Sites are numbered by element in the order of the structure's list, and are given only where an element's atoms differ by 0.05 e or more.", "A Bader charge is not an oxidation state: in a salt it's usually smaller, and in an alloy it also counts how the atoms share the space.", "Our own script averages the atoms' charges, and gives any maximum of the density on a bond between two like atoms of a non-metal or metalloid to those atoms.", "The remaining notes are on the crystal's structure and ground state.", "The gap in r²SCAN is typically 20 to 30% too narrow, by our tests.", "r²SCAN can choose the wrong magnetic order, or give one to a crystal that really has none."], "caution": "The crystal's structure or ground state is in some doubt; see the notes after the results.", "structure": {"cell": {"a": 10.131, "c": 5.685}, "sites": [["Ag", "2a", 0, 0, 0], ["Gd", "6c", 0.1256, 0.3603, 0.4385], ["Si", "2b", "1/3", "2/3", 0.8472], ["S", "2b", "1/3", "2/3", 0.2166], ["S", "6c", 0.0955, 0.2711, 0.9594], ["S", "6c", 0.1123, 0.5884, 0.6991]], "relaxed_in": "r²SCAN", "starting_structure": "a guess, made by putting other elements into another crystal's structure, and relaxing or resizing it with learned potentials"}, "values": {"mean_charges_e": {"Ag": 0.24, "Gd": 1.96, "Si": 2.71, "S": -1.26}, "charges_of_unlike_sites_e": {"S1": -1.38, "S2": -1.15, "S3": -1.33}, "mean_basin_volumes_Å3": {"Ag": 17.1, "Gd": 16.8, "Si": 5.4, "S": 25.7}}, "ground_state": {"method": "r²SCAN", "program": "our DFT code", "energy_above_hull_meV_per_atom": 0, "magnetic_order": "ferrimagnetic", "kind_of_order_is_decided_in_this_method": false}, "notes_on_the_results": {"notes": ["The remaining notes are on the crystal's structure and ground state.", "The magnetic order is undecided, since the lowest states are too close to rank with confidence.", "The gap depends on the order: in r²SCAN and on the same k-points, another state, with opposed spins and no net moment, has a gap that is 0.06 eV wider."]}, "run_times": {"this_property": ["Our DFT code, r²SCAN single point with Bader charges (24 atoms, 128 k-points, spin-polarised): 4.6 min on 16 vCPUs (Intel Xeon)."]}}